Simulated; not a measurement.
{"series": "S in conducting borides, oxides and phosphides, between the sites", "what_changes": "the host", "about": "These values are gathered from the members' own records, and the series may have further members that aren't given here. A pair of members is compared in the methods that have both. The methods disagree on it if two put it in opposite orders, each by more than any stated margin, and it's otherwise too close to tell if one is within that margin. Signs are counted likewise. A percentage is null where the mean size is within the margin. Agreement between methods doesn't show that they're right.", "quantities": [{"quantity": "the static solution energy from the guest's element, in eV", "methods_and_checks": ["The guest's element is taken as S₂ gas, which is not its standard state. Calculated in VASP, in an ideal crystal, at r²SCAN's structures, which began from learned potentials' searches. The other methods are single points. We found no sound measurement for this sort of guest and host, so these values are unchecked."], "members": [{"member": "RuO₂", "note": "Its own record lists a doubt.", "r²SCAN": 2.83, "r²SCAN+rVV10": 2.75, "PBEsol": 3.0, "RPBE": 3.18}, {"member": "IrO₂", "note": "In its lowest form the guest has taken a host atom's site, and pushed that atom out.", "r²SCAN": 3.73, "r²SCAN+rVV10": 3.5, "PBEsol": 3.3, "RPBE": 3.87}], "agreement": {"margin": 0.03, "all methods": {"on_each_member's_sign": {"agree": 2, "disagree": 0}, "on_each_pair's_order": {"agree": 1, "disagree": 0}}, "r²SCAN+rVV10 against r²SCAN": {"on_each_member's_sign": {"agree": 2, "disagree": 0}, "on_each_pair's_order": {"agree": 1, "disagree": 0}, "mean_difference": -0.155, "mean_absolute_difference_as_percent_of_the_mean_size": 4.7, "mean_absolute_difference_in_changes_between_members_as_percent_of_their_mean_size": 16.7}, "PBEsol against r²SCAN": {"on_each_member's_sign": {"agree": 2, "disagree": 0}, "on_each_pair's_order": {"agree": 1, "disagree": 0}, "mean_difference": -0.13, "mean_absolute_difference_as_percent_of_the_mean_size": 9.1, "mean_absolute_difference_in_changes_between_members_as_percent_of_their_mean_size": 66.7}, "RPBE against r²SCAN": {"on_each_member's_sign": {"agree": 2, "disagree": 0}, "on_each_pair's_order": {"agree": 1, "disagree": 0}, "mean_difference": 0.245, "mean_absolute_difference_as_percent_of_the_mean_size": 7.5, "mean_absolute_difference_in_changes_between_members_as_percent_of_their_mean_size": 23.3}}}, {"quantity": "the static migration barrier in the easiest direction, in eV", "methods_and_checks": ["Calculated in VASP, in an ideal crystal, at r²SCAN's structures, which began from learned potentials' searches. The other methods are single points. We found no sound measurement for this sort of guest and host, so these values are unchecked."], "members": [{"member": "RuO₂", "note": "With vacancies in equilibrium, r²SCAN has at most about 10^-6 of the guests as interstitials at 400 °C. Its own record lists a doubt.", "r²SCAN": 1.71, "r²SCAN+rVV10": 1.62, "PBEsol": 1.09, "RPBE": 1.3}, {"member": "IrO₂", "note": "In its lowest form the guest has taken a host atom's site, and pushed that atom out. With vacancies in equilibrium, r²SCAN has at most about 10^-14 of the guests as interstitials at 400 °C.", "r²SCAN": 1.43, "r²SCAN+rVV10": 1.37, "PBEsol": 1.18, "RPBE": 1.4}], "agreement": {"margin": 0.03, "all methods": {"on_each_member's_sign": {"agree": 2, "disagree": 0}, "on_each_pair's_order": {"agree": 0, "disagree": 1}}, "r²SCAN+rVV10 against r²SCAN": {"on_each_member's_sign": {"agree": 2, "disagree": 0}, "on_each_pair's_order": {"agree": 1, "disagree": 0}, "mean_difference": -0.075, "mean_absolute_difference_as_percent_of_the_mean_size": 4.8, "mean_absolute_difference_in_changes_between_members_as_percent_of_their_mean_size": 10.7}, "PBEsol against r²SCAN": {"on_each_member's_sign": {"agree": 2, "disagree": 0}, "on_each_pair's_order": {"agree": 0, "disagree": 1}, "mean_difference": -0.435, "mean_absolute_difference_as_percent_of_the_mean_size": 27.7, "mean_absolute_difference_in_changes_between_members_as_percent_of_their_mean_size": 132.1}, "RPBE against r²SCAN": {"on_each_member's_sign": {"agree": 2, "disagree": 0}, "on_each_pair's_order": {"agree": 0, "disagree": 1}, "mean_difference": -0.22, "mean_absolute_difference_as_percent_of_the_mean_size": 14.0, "mean_absolute_difference_in_changes_between_members_as_percent_of_their_mean_size": 135.7}}}, {"quantity": "log₁₀ of a lone interstitial's diffusivity in m²/s, in the fastest direction at 400 °C, by transition-state theory with the guest's own vibrations", "methods_and_checks": ["Calculated in VASP, in an ideal crystal, at r²SCAN's structures, which began from learned potentials' searches. The other methods are single points. We found no sound measurement for this sort of guest and host, so these values are unchecked."], "members": [{"member": "RuO₂", "note": "With vacancies in equilibrium, r²SCAN has at most about 10^-6 of the guests as interstitials at 400 °C. Its own record lists a doubt.", "r²SCAN": -18.9, "r²SCAN+rVV10": -18.3, "PBEsol": -14.2, "RPBE": -15.9}, {"member": "IrO₂", "note": "In its lowest form the guest has taken a host atom's site, and pushed that atom out. With vacancies in equilibrium, r²SCAN has at most about 10^-14 of the guests as interstitials at 400 °C.", "r²SCAN": -16.8, "r²SCAN+rVV10": -16.4, "PBEsol": -14.9, "RPBE": -16.6}], "agreement": {"margin": 0.3, "all methods": {"on_each_member's_sign": {"agree": 2, "disagree": 0}, "on_each_pair's_order": {"agree": 0, "disagree": 1}}, "r²SCAN+rVV10 against r²SCAN": {"on_each_member's_sign": {"agree": 2, "disagree": 0}, "on_each_pair's_order": {"agree": 1, "disagree": 0}, "mean_difference": 0.5, "mean_absolute_difference_as_percent_of_the_mean_size": 2.8, "mean_absolute_difference_in_changes_between_members_as_percent_of_their_mean_size": 9.5}, "PBEsol against r²SCAN": {"on_each_member's_sign": {"agree": 2, "disagree": 0}, "on_each_pair's_order": {"agree": 0, "disagree": 1}, "mean_difference": 3.3, "mean_absolute_difference_as_percent_of_the_mean_size": 18.5, "mean_absolute_difference_in_changes_between_members_as_percent_of_their_mean_size": 133.3}, "RPBE against r²SCAN": {"on_each_member's_sign": {"agree": 2, "disagree": 0}, "on_each_pair's_order": {"agree": 0, "disagree": 1}, "mean_difference": 1.6, "mean_absolute_difference_as_percent_of_the_mean_size": 9.0, "mean_absolute_difference_in_changes_between_members_as_percent_of_their_mean_size": 133.3}}}]}